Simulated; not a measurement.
{"series": "Adsorption of the fluoromethanes on Si₀.₅Ge₀.₅(100)-(2×1), with one Cl on each dimer atom", "what_changes": "the number of F", "about": "These values are gathered from the members' own records, and the series may have further members that aren't given here. A pair of members is compared in the methods that have both. The methods disagree on it if two put it in opposite orders, each by more than any stated margin, and it's otherwise too close to tell if one is within that margin. Signs are counted likewise. A percentage is null where the mean size is within the margin. Agreement between methods doesn't show that they're right.", "quantities": [{"quantity": "adsorption energy, in eV", "methods_and_checks": ["Plane-wave PAW DFT, with one adsorbate in a periodic slab's cell. A learned potential proposed the poses, r²SCAN+rVV10 relaxed the best, and the other functionals took its lowest structure, which they relaxed again on metals and left as it was elsewhere, so another form may be lower in them. Each value is for the lowest structure found in which the adsorbate stays whole, counted from the clean slab and the free adsorbate, and is negative for binding. A member that reacted in every start, or in effect in its lowest structure, is missing. Reactions weren't searched for and no barrier was calculated, so a member with no remark on a lower product may be only metastable too. Members can also differ in their cell, as each one's coverage shows, and unlike surfaces in their slab's thickness and in how fully they're ended."], "members": [{"member": "CH4", "note": "0.8 per nm²; no bond to the surface; its class is unchecked against measurements", "r²SCAN+rVV10": -0.11, "rev-vdW-DF2": -0.1, "RPBE-D3": -0.11, "HSE06-D3": -0.12, "ωB97M-V": -0.12}, {"member": "CHF3", "note": "0.8 per nm²; no bond to the surface; its class is unchecked against measurements", "r²SCAN+rVV10": -0.2, "rev-vdW-DF2": -0.15, "RPBE-D3": -0.13, "HSE06-D3": -0.15, "ωB97M-V": -0.19}, {"member": "CF4", "note": "0.8 per nm²; no bond to the surface; its class is unchecked against measurements", "r²SCAN+rVV10": -0.16, "rev-vdW-DF2": -0.11, "RPBE-D3": -0.08, "HSE06-D3": -0.1, "ωB97M-V": -0.14}], "agreement": {"margin": 0.05, "all methods": {"on_each_member's_sign": {"agree": 3, "disagree": 0}, "on_each_pair's_order": {"agree": 0, "disagree": 0, "too_close_to_tell": 3}}, "rev-vdW-DF2 against r²SCAN+rVV10": {"on_each_member's_sign": {"agree": 3, "disagree": 0}, "on_each_pair's_order": {"agree": 0, "disagree": 0, "too_close_to_tell": 3}, "mean_difference": 0.0367, "mean_absolute_difference_as_percent_of_the_mean_size": 23.4, "mean_absolute_difference_in_changes_between_members_as_percent_of_their_mean_size": 44.4}, "RPBE-D3 against r²SCAN+rVV10": {"on_each_member's_sign": {"agree": 3, "disagree": 0}, "on_each_pair's_order": {"agree": 0, "disagree": 0, "too_close_to_tell": 3}, "mean_difference": 0.05, "mean_absolute_difference_as_percent_of_the_mean_size": 31.9, "mean_absolute_difference_in_changes_between_members_as_percent_of_their_mean_size": 88.9}, "HSE06-D3 against r²SCAN+rVV10": {"on_each_member's_sign": {"agree": 3, "disagree": 0}, "on_each_pair's_order": {"agree": 0, "disagree": 0, "too_close_to_tell": 3}, "mean_difference": 0.0333, "mean_absolute_difference_as_percent_of_the_mean_size": 25.5, "mean_absolute_difference_in_changes_between_members_as_percent_of_their_mean_size": 77.8}, "ωB97M-V against r²SCAN+rVV10": {"on_each_member's_sign": {"agree": 3, "disagree": 0}, "on_each_pair's_order": {"agree": 1, "disagree": 0, "too_close_to_tell": 2}, "mean_difference": 0.00667, "mean_absolute_difference_as_percent_of_the_mean_size": 8.5, "mean_absolute_difference_in_changes_between_members_as_percent_of_their_mean_size": 33.3}}}]}